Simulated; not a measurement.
{"formula": "Y4Ni4Ga", "space_group": "C2/m", "property": "plasma frequency and Fermi velocity", "method": {"name": "r²SCAN", "program": "The DFT code and BoltzTraP2 26.3.1", "known_error": "In our tests on 28 metals, its plasma frequencies missed the measured ones by 13% in the median and were mostly too high, most of all in the magnets Fe and FeSn, at 1.7 and 2.6 times the measured."}, "notes": ["BoltzTraP2 interpolated the bands from 907 irreducible k-points. The sums over the Fermi surface are at 300 K, without spin–orbit coupling. The plasma frequency is Drude's, unscreened. All electrons are taken to have one mean free path λ, which isn't calculated. Correlations that make electrons heavier are left out."], "structure": {"cell": {"a": 9.898, "b": 4.023, "c": 9.144, "beta": 108.34}, "sites": [["Y", "4i", 0.1076, 0, 0.3815], ["Y", "4i", 0.2392, 0, 0.8405], ["Ni", "4i", 0.4029, 0, 0.3784], ["Ni", "4i", 0.4633, 0, 0.1349], ["Ga", "2a", 0, 0, 0]], "relaxed_in": "r²SCAN", "starting_structure": "a guess, made by putting other elements into another crystal's structure, and relaxing or resizing it with learned potentials"}, "values": {"plasma_frequency_eV": 3.25, "rms_fermi_velocity_1e5_m_per_s": 3.35, "resistivity_times_mean_free_path_1e-16_ohm_m2": 16.7, "lowest_plasma_frequency_eV": 2.52, "highest_plasma_frequency_eV": 4.29, "resistivity_times_mean_free_path_along_best_axis_1e-16_ohm_m2": 10.3, "resistivity_times_mean_free_path_along_worst_axis_1e-16_ohm_m2": 25.5}, "ground_state": {"method": "r²SCAN", "program": "dft", "energy_above_hull_meV_per_atom": 13, "magnetic_order": "none"}, "notes_on_the_results": {"notes": ["The plasma frequency is 4.29 eV along b, 2.62 at 17° from the normal to the ab plane and 2.52 at 17° from a, with a root mean square of 3.25. On their own k-mesh, these sums have 0.69 states per eV and atom at the Fermi level.", "The resistivity times λ is 10.3 × 10⁻¹⁶ Ω m² along b, 22.7 at 9° from the normal to the ab plane and 25.5 at 9° from a, with a harmonic mean of 16.7."]}, "run_times": {"this_property": ["r²SCAN single point with band energies, 5 runs (9 atoms, 288 k-points): from 9 s (bands at 134 k-points) to 22 s (bands at 320 k-points) on 16 vCPUs (AMD EPYC), summing to 86 s.", "BoltzTraP2, band interpolation and Boltzmann transport, 3 runs (9 atoms, 8 bands): from 5 s (134 irreducible k-points) to 9 s (907 irreducible k-points) on 4 vCPUs (AMD EPYC), summing to 19 s.", "Together these used 24 vCPU-minutes."]}}